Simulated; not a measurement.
{"property": "segregation of a dopant, solute or vacancy to a planar fault", "host": "AlN", "host_structure": "wurtzite", "fault": "I2 stacking fault on (0 0 0 1)", "guest": "Fe on a site of Al, neutral", "series": ["Guests on sites of Al at the I2 stacking fault on (0 0 0 1) in wurtzite AlN"], "definition": "A segregation energy is that of the cell with the guest at a site, less that with it at the reference, 12.2 Å from the fault's middle. A negative one means that the fault binds the guest. The record is for this charge alone, which needn't be the stable one.", "method": "r²SCAN, with plane waves and PAW, in a fixed periodic cell of 240 sites, in which the faults lie 25 Å apart and the guest 10.8 Å from its images. The learned potential PET-MAD, which knows no charge, relaxed 24 starts, with the guest or its neighbours pushed off each site. r²SCAN relaxed every atom, from each ideal site, shaken and without symmetry. The plane waves faded out smoothly about a cutoff of 510 eV, with Gaussian smearing of 0.01 eV, and energies are taken to zero width. The k-mesh was 2×2×1, shifted off Γ. The DFT code's search for lower electronic states ran on each final structure, and included magnetic ones. HSE06 and PBEsol repeated the main sites as single points on r²SCAN's structures, at 480 and 480 eV. The structures were scaled by 1.002 for PBEsol, which brings the pure host to that functional's own volume. There is no spin–orbit coupling, and no vibration or temperature. Neighbours are listed out to 2.30 Å, or to 1.22 times the nearest one's distance if that is more.", "known_errors": "No segregation energy has been checked against a measurement. Wider or longer cells moved ten guests' energies by 0.003 eV (3%) on average, and at most by 0.019. A search with about three times the starts, and harder shakes, changed one of 32 cases drawn at random by over 0.01 eV: an interstitial H, by 0.08. None of those guests had a lone pair.", "segregation_energy_on_the_site_nearest_the_fault's_middle_eV": {"r2SCAN": -0.104, "HSE06": -0.082, "PBEsol": -0.13}, "agreement": "The methods agree on the sign. They span 0.048, or 46% of their mean size.", "sites": [{"height_ang": 0.3, "segregation_energy_eV": {"r2SCAN": -0.104, "HSE06": -0.082, "PBEsol": -0.13}, "r2SCAN": {"without_the_guest": {"stacking": "cubic", "neighbours_ang": "3 N at 1.894, 1 N at 1.908", "bader_charge_e": 2.49}, "neighbours_ang": "3 N at 1.957, 1 N at 1.977", "move_off_the_site_ang": 0.0, "bader_charge_e": 1.5, "moment_muB": 3.86, "gap_on_a_mesh_that_misses_the_band_edges_eV": 2.34}}, {"height_ang": -2.22, "segregation_energy_eV": {"r2SCAN": -0.038, "HSE06": -0.03, "PBEsol": -0.043}, "r2SCAN": {"without_the_guest": {"stacking": "cubic", "neighbours_ang": "3 N at 1.890, 1 N at 1.909", "bader_charge_e": 2.5}, "neighbours_ang": "3 N at 1.957, 1 N at 1.975", "move_off_the_site_ang": 0.0, "bader_charge_e": 1.52, "moment_muB": 3.88, "gap_on_a_mesh_that_misses_the_band_edges_eV": 2.39}}, {"height_ang": 2.81, "segregation_energy_eV": {"r2SCAN": -0.061}, "r2SCAN": {"without_the_guest": {"stacking": "hexagonal", "neighbours_ang": "4 N at 1.894", "bader_charge_e": 2.5}, "neighbours_ang": "3 N at 1.957, 1 N at 1.965", "move_off_the_site_ang": 0.01, "bader_charge_e": 1.51, "moment_muB": 3.87, "gap_on_a_mesh_that_misses_the_band_edges_eV": 2.34}}, {"height_ang": -4.71, "segregation_energy_eV": {"r2SCAN": 0.005}, "r2SCAN": {"without_the_guest": {"stacking": "hexagonal", "neighbours_ang": "3 N at 1.890, 1 N at 1.896", "bader_charge_e": 2.5}, "neighbours_ang": "3 N at 1.957, 1 N at 1.962", "move_off_the_site_ang": 0.0, "bader_charge_e": 1.53, "moment_muB": 3.89, "gap_on_a_mesh_that_misses_the_band_edges_eV": 2.33}}, {"height_ang": 10.29, "segregation_energy_eV": {"r2SCAN": 0.0}, "r2SCAN": {"without_the_guest": {"stacking": "hexagonal", "neighbours_ang": "3 N at 1.890, 1 N at 1.896", "bader_charge_e": 2.5}, "neighbours_ang": "3 N at 1.957, 1 N at 1.963", "move_off_the_site_ang": 0.0, "bader_charge_e": 1.53, "moment_muB": 3.89, "gap_on_a_mesh_that_misses_the_band_edges_eV": 2.31}}, {"height_ang": -12.18, "role": "the reference", "stands_at_eV": 0.0, "r2SCAN": {"without_the_guest": {"stacking": "hexagonal", "neighbours_ang": "3 N at 1.890, 1 N at 1.896", "bader_charge_e": 2.5}, "neighbours_ang": "3 N at 1.957, 1 N at 1.963", "move_off_the_site_ang": 0.0, "bader_charge_e": 1.53, "moment_muB": 3.89, "gap_on_a_mesh_that_misses_the_band_edges_eV": 2.31}}], "change_in_the_fault's_energy_for_each_percent_of_those_sites_mJ_per_m2": {"about": "It's an estimate for dilute guests spread at random, with no segregation. One part sums the energies on the 4 atomic planes of Al nearest the fault, and is uncertain by about 0.4, from the reference alone. The other is from the fault's own stress, as each per cent changes the lattice by +0.042%, taken as alike along all axes.", "r2SCAN": -2.6, "its_parts": {"from_the_sites": -3.8, "from_the_lattice": 1.2}}, "relaxation_volume_at_the_reference_from_the_cell's_pressure_r2SCAN_ang3": 2.6, "clean_fault_r2SCAN": {"energy_mJ_per_m2": 210, "expansion_along_the_normal_ang": 0.069, "volume_for_each_site_ang3": 10.44}, "perfect_crystal_r2SCAN": {"space_group": "P6_3mc (186)", "unstrained_cell_to_which_the_indices_refer": {"a_ang": 3.107, "b_ang": 3.107, "c_ang": 4.979, "alpha": 90.0, "beta": 90.0, "gamma": 120.0}, "bulk_modulus_at_fixed_shape_and_sites_GPa": 211, "unstrained_gap_eV": 4.91}, "structures_r2SCAN": {"about": "The atoms are those nearest the guest, in Å from it, with z along the fault's normal.", "cell_ang": [[9.321, -5.382, 0.0], [0.0, 10.763, 0.0], [-1.554, -0.897, 24.964]], "at_a_height_of_0.3_ang": ["Fe 0.000 0.000 0.000", "N -1.605 -0.927 -0.629", "N 0.000 1.853 -0.629", "N 1.605 -0.927 -0.629", "N 0.000 0.000 1.977", "Al 1.562 0.902 2.524", "Al 0.000 -1.804 2.524", "Al -1.562 0.902 2.524", "Al -1.558 -0.899 -2.530", "Al 0.000 1.798 -2.530", "Al 1.558 -0.899 -2.530", "Al 1.563 2.700 0.002", "Al 3.120 0.003 0.002", "Al -1.557 -2.703 0.002", "Al 1.557 -2.703 0.002", "Al -3.120 0.003 0.002", "Al -1.563 2.700 0.002"], "at_the_reference": ["Fe 0.000 0.000 0.000", "N -1.610 -0.929 -0.614", "N 1.610 -0.929 -0.614", "N 0.000 1.859 -0.614", "N 0.000 0.000 1.963", "Al -1.559 -0.900 -2.502", "Al 1.559 -0.900 -2.502", "Al 0.000 1.800 -2.502", "N 0.000 0.000 -3.084", "Al -1.564 -0.903 2.506", "Al 1.564 -0.903 2.506", "Al 0.000 1.806 2.506", "Al 1.562 2.701 0.006", "Al 3.120 0.002 0.006", "Al -1.558 -2.703 0.006", "Al 1.558 -2.703 0.006", "Al -3.120 0.002 0.006", "Al -1.562 2.701 0.006"]}, "run_times": ["r²SCAN relaxation of the perfect crystal, in the DFT code (4 atoms): 10 s on 8 vCPUs (AMD EPYC).", "r²SCAN relaxation of a fault, with single points of it and of the perfect crystal, in the DFT code (20 atoms): 39 s on 16 vCPUs (AMD EPYC).", "a search of a guest's sites and forms on the learned potential PET-MAD (240 atoms): 186 s on 16 vCPUs (AMD EPYC).", "r²SCAN runs of the wide cell without a guest, in the DFT code, 2 runs (240 atoms): 16 to 79 s each on 16 vCPUs (AMD EPYC).", "r²SCAN relaxation and single point of a guest at one site, in the DFT code, 6 runs (240 atoms): 360 to 1,205 s each on 16 vCPUs (AMD EPYC, Intel Xeon).", "HSE06 single points on r²SCAN's structures, in the DFT code (240 atoms): 2,988 s on 32 vCPUs (AMD EPYC 9755).", "PBEsol search for the perfect crystal's volume, in the DFT code (4 atoms): 4 s on 8 vCPUs (AMD EPYC).", "PBEsol single points on r²SCAN's structures, in the DFT code, 3 runs (240 atoms): 191 to 240 s each on 16 vCPUs (Intel Xeon, Intel Xeon 6975P-C)."]}